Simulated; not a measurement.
{"formula": "In2Se5", "space_group": "Cc", "property": "Raman spectrum", "method": {"name": "harmonic modes at Γ, from force constants by displacements in r²SCAN+rVV10, and Born charges and Raman tensors by perturbation theory in r²SCAN, with Placzek's formula for a powder's areas at 532 nm and 300 K, off resonance", "program": "The DFT code, with our own scripts for the modes, their symmetries and their areas", "known_error": "In our tests on 40 insulators, half of 110 measured Raman lines were met within 1.4%, and nine in ten within 7%; the line of largest area was the one that is measured strongest in 8 of 10 crystals (whose spectra we took from memory), and no efficiency was set against a measured one."}, "notes": ["Strongest means of largest area. Widths aren't calculated, and a narrow line may stand taller.", "Only a few kinds of bond are examined in naming a mode's motion, so it may also stretch others.", "Polar modes are given at their transverse frequencies, with only the Raman area that is scattered within about 15 cm⁻¹ of those. Their longitudinal and oblique waves scatter at other frequencies, and are left out of the lines, the total and the shares.", "Stability away from Γ wasn't calculated.", "The remaining notes are on the crystal's structure and ground state.", "The gap in r²SCAN+rVV10 is typically 20 to 30% too narrow, by our tests."], "caution": "Some of these results are doubtful; see the notes after them.", "values": {"lines_allowed_by_symmetry": 39, "strongest_line_cm-1": 229, "strongest_line_percent_of_area": 17, "strongest_line_efficiency_1e-9_per_cm_per_sr": 5400, "total_efficiency_1e-9_per_cm_per_sr": 32000, "lines": [{"frequency_cm-1": 25, "symmetry": "A′", "area_percent_of_strongest": null, "kinetic_energy_and_motion": "Se 62%, In 38%"}, {"frequency_cm-1": 28, "symmetry": "A″", "area_percent_of_strongest": null, "kinetic_energy_and_motion": "In 51%, Se 49%"}, {"frequency_cm-1": 38, "symmetry": "A′", "area_percent_of_strongest": null, "kinetic_energy_and_motion": "Se 54%, In 46%"}, {"frequency_cm-1": 41, "symmetry": "A″", "area_percent_of_strongest": null, "kinetic_energy_and_motion": "In 60%, Se 40%"}, {"frequency_cm-1": 42, "symmetry": "A′", "area_percent_of_strongest": null, "kinetic_energy_and_motion": "Se 71%, In 29%"}, {"frequency_cm-1": 46, "symmetry": "A″", "area_percent_of_strongest": null, "kinetic_energy_and_motion": "Se 79%, In 21%"}, {"frequency_cm-1": 50, "symmetry": "A′", "area_percent_of_strongest": 33, "kinetic_energy_and_motion": "Se 65%, In 35%"}, {"frequency_cm-1": 51, "symmetry": "A″", "area_percent_of_strongest": 24, "kinetic_energy_and_motion": "Se 59%, In 41%"}, {"frequency_cm-1": 58, "symmetry": "A″", "area_percent_of_strongest": "<1", "kinetic_energy_and_motion": "Se 93%"}, {"frequency_cm-1": 64, "symmetry": "A″", "area_percent_of_strongest": 1, "kinetic_energy_and_motion": "In 65%, Se 35%"}, {"frequency_cm-1": 65, "symmetry": "A′", "area_percent_of_strongest": 2, "kinetic_energy_and_motion": "In 67%, Se 33%"}, {"frequency_cm-1": 80, "symmetry": "A′", "area_percent_of_strongest": 38, "kinetic_energy_and_motion": "In 63%, Se 37%"}, {"frequency_cm-1": 87, "symmetry": "A″", "area_percent_of_strongest": 5, "kinetic_energy_and_motion": "In 61%, Se 39%"}, {"frequency_cm-1": 91, "symmetry": "A′", "area_percent_of_strongest": 2, "kinetic_energy_and_motion": "Se 94%"}, {"frequency_cm-1": 91, "symmetry": "A″", "area_percent_of_strongest": 5, "kinetic_energy_and_motion": "Se 94%"}, {"frequency_cm-1": 107, "symmetry": "A′", "area_percent_of_strongest": 3, "kinetic_energy_and_motion": "Se 96%"}, {"frequency_cm-1": 108, "symmetry": "A″", "area_percent_of_strongest": 2, "kinetic_energy_and_motion": "Se 93%"}, {"frequency_cm-1": 119, "symmetry": "A″", "area_percent_of_strongest": "<1", "kinetic_energy_and_motion": "Se 97%"}, {"frequency_cm-1": 124, "symmetry": "A′", "area_percent_of_strongest": 78, "kinetic_energy_and_motion": "Se 97%"}, {"frequency_cm-1": 140, "symmetry": "A′", "area_percent_of_strongest": 10, "kinetic_energy_and_motion": "Se 81%, In 19%"}, {"frequency_cm-1": 149, "symmetry": "A″", "area_percent_of_strongest": 1, "kinetic_energy_and_motion": "Se 80%, In 20%"}, {"frequency_cm-1": 152, "symmetry": "A′", "area_percent_of_strongest": 29, "kinetic_energy_and_motion": "Se 79%, In 21%"}, {"frequency_cm-1": 153, "symmetry": "A″", "area_percent_of_strongest": 2, "kinetic_energy_and_motion": "Se 81%, In 19%"}, {"frequency_cm-1": 173, "symmetry": "A″", "area_percent_of_strongest": 1, "kinetic_energy_and_motion": "Se 94%"}, {"frequency_cm-1": 173, "symmetry": "A′", "area_percent_of_strongest": 16, "kinetic_energy_and_motion": "Se 65%, In 35%"}, {"frequency_cm-1": 174, "symmetry": "A″", "area_percent_of_strongest": 2, "kinetic_energy_and_motion": "Se 69%, In 31%"}, {"frequency_cm-1": 176, "symmetry": "A′", "area_percent_of_strongest": 85, "kinetic_energy_and_motion": "Se 97%"}, {"frequency_cm-1": 184, "symmetry": "A′", "area_percent_of_strongest": 5, "kinetic_energy_and_motion": "Se 78%, In 22%"}, {"frequency_cm-1": 185, "symmetry": "A″", "area_percent_of_strongest": 4, "kinetic_energy_and_motion": "Se 68%, In 32%"}, {"frequency_cm-1": 187, "symmetry": "A′", "area_percent_of_strongest": 4, "kinetic_energy_and_motion": "Se 68%, In 32%"}, {"frequency_cm-1": 196, "symmetry": "A″", "area_percent_of_strongest": "<1", "kinetic_energy_and_motion": "Se 73%, In 27%"}, {"frequency_cm-1": 220, "symmetry": "A′", "area_percent_of_strongest": 83, "kinetic_energy_and_motion": "Se 91%; stretches Se–Se"}, {"frequency_cm-1": 223, "symmetry": "A″", "area_percent_of_strongest": 8, "kinetic_energy_and_motion": "Se 94%; stretches Se–Se"}, {"frequency_cm-1": 229, "symmetry": "A′", "area_percent_of_strongest": 100, "kinetic_energy_and_motion": "Se 82%, In 18%; stretches Se–Se"}, {"frequency_cm-1": 230, "symmetry": "A″", "area_percent_of_strongest": 21, "kinetic_energy_and_motion": "Se 71%, In 29%"}, {"frequency_cm-1": 245, "symmetry": "A″", "area_percent_of_strongest": 6, "kinetic_energy_and_motion": "Se 53%, In 47%"}, {"frequency_cm-1": 246, "symmetry": "A′", "area_percent_of_strongest": 11, "kinetic_energy_and_motion": "Se 76%, In 24%; stretches Se–Se"}, {"frequency_cm-1": 248, "symmetry": "A′", "area_percent_of_strongest": 7, "kinetic_energy_and_motion": "In 52%, Se 48%"}, {"frequency_cm-1": 250, "symmetry": "A″", "area_percent_of_strongest": 2, "kinetic_energy_and_motion": "Se 75%, In 25%; stretches Se–Se"}], "optical_modes_by_where_symmetry_allows_them": {"Raman and infrared": "19A′ + 20A″"}, "mean_electronic_permittivity": 7.71}, "structure": {"cell": {"a": 4.091, "b": 15.516, "c": 12.247, "beta": 93.76}, "sites": [["In", "4a", 0, -0.0025, 0], ["In", "4a", 0.0418, 0.3797, 0.1914], ["Se", "4a", 0.0438, 0.0156, 0.7234], ["Se", "4a", 0.0786, 0.311, 0.6002], ["Se", "4a", 0.405, 0.3442, 0.4496], ["Se", "4a", 0.4629, 0.2765, 0.7476], ["Se", "4a", 0.4907, 0.1058, 0.4704]], "relaxed_in": "r²SCAN+rVV10", "starting_structure": "a guess, made by putting other elements into another crystal's structure, and relaxing or resizing it with learned potentials"}, "ground_state": {"method": "r²SCAN+rVV10", "program": "dft", "energy_above_hull_meV_per_atom": 19, "magnetic_order": "none"}, "notes_on_the_results": {"notes": ["Its lines under 50 cm⁻¹ aren't counted among the strongest, in the shares or in the efficiencies. They lie close to the laser's own line, and their areas go nearly as the inverse square of an unsure frequency. As calculated, and in percent of the strongest line above 50 cm⁻¹, those areas are 17 at 25, under 1 at 28, 27 at 38, 7 at 41, 9 at 42 and 6 at 46 cm⁻¹.", "The line at 176 cm⁻¹ is 85% as strong as the strongest, so a small error could make them change places.", "A spectrum might not resolve the strongest and the line at 230.2 cm⁻¹. As one line, they would have an efficiency of 6492 × 10⁻⁹ per cm and steradian, but only vibrations that symmetry makes equal count as one line here.", "In the vibration at 229 cm⁻¹, with the largest move of an atom taken as 0.1 Å, the first-order changes of length include +0.05 to +0.17 Å for Se–Se (2.38 to 2.40 Å long, and changing most at 2.38) and −0.08 to +0.09 Å for In–Se (2.55 to 2.74 Å long, and changing most at 2.56).", "For the three strongest lines above 50 cm⁻¹, the sites with at least 15% of the kinetic energy are: Se4 (37%) and Se2 (26%) in the A′ line at 229 cm⁻¹; Se1 (49%) and Se5 (29%) in the A′ line at 176 cm⁻¹; Se3 (47%) and Se2 (35%) in the A′ line at 220 cm⁻¹. An element's sites are numbered in the structure's order.", "With a least direct gap of only 1.52 eV in r²SCAN+rVV10, the Raman strengths are rough, and in our test a gap of 1.2 eV gave ZnO the wrong strongest line. They grow fast as a gap narrows, so any error in the gap shows in them, and a laser of 2.33 eV that is near the real gap, or above it, gives other strengths, by resonance.", "The remaining notes are on the crystal's structure and ground state.", "An estimate puts this formula's other structure higher. It rests on a stored DFT result in the DFT code's r²SCAN, shifted by a fit to the scale of the DFT code's r²SCAN+rVV10. Only the shift depends on a structure that a learned potential relaxed."]}, "run_times": {"this_property": ["r²SCAN+rVV10 finite-difference Γ-point phonons with their ground state (14 atoms, 45 k-points): 5.7 min on 16 vCPUs (AMD EPYC).", "r²SCAN DFPT permittivity and Born charges with their ground state (14 atoms, 45 k-points, further k-points of its own for the field's response): 1.7 min on 16 vCPUs (AMD EPYC).", "r²SCAN DFPT Raman tensors and χ⁽²⁾ with their ground state (14 atoms, 24 k-points, 192-point k-mesh for the density and further k-points of its own for the field's response): 12 min on 16 vCPUs (AMD EPYC).", "Together these used 5.3 vCPU-hours."]}}